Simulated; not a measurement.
{"material": "Fm-3m ZrC(100) on R3m GeTe(11-20)", "family": "metals on semiconductors and insulators", "design": {"substrate": "GeTe", "film": "ZrC", "fit": 1}, "method": "One abrupt interface between two stoichiometric slabs in vacuum, at 0 K, with the film strained to the substrate. Indices are on the axes of each space group's standard setting. Each crystal was relaxed beforehand in r²SCAN+rVV10 in VASP. The learned potential PET-MAD ranked its faces and endings, and with D3 chose the arrangement, and but for magnetic metals and some other magnets set the film's thinning and inner displacements and each slab's far face, which DFT holds as they are. r²SCAN+rVV10 in our DFT code (PAW, 480 eV, dipole correction) relaxed up to 6 Å on each side of the interface, and the same atoms of each slab alone, for up to three pairs of endings. The values are those of the pair with the highest work of separation less the cost of its two cuts, which is the potential's less what the bare slabs gain in DFT. Band edges are those of the unstrained bulk crystals in HSE06, plus any spin–orbit shift, lined up by the atoms' potentials in each slab's middle, and followed to the interface along any field there. The spin–orbit shifts of GeTe are HSE06's own, on that build. They're how far the whole zone's edges move, against the mean potential, when the coupling is turned on.", "check_against_measurements": {"summary": "The barriers were compared with published measurements on 249 pairs, whatever face was measured and with a pair's two barriers related by its measured gap, and were 0.45 eV off for electrons and 0.53 for holes (root mean square), with the largest misses on wide gaps. Their differences between two substrates under one metal beat predicting none, though for electrons only narrowly without the gaps of over 5 eV, but those between two metals on one substrate didn't: they were 0.44 eV off against 0.38, though 70% of those measured at 0.2 eV or more had the right sign. The works were compared with those of 62 pairs, mostly from liquid drops on ceramics or glass and then raised by 28% (the median by which the solid metals' calculated surface energies exceed their liquids' measured surface tensions), and were 0.76 J/m² too high on average, most of all on nitrides, SiC and diamond, and their differences were worse than predicting none (1.04 against 0.54 J/m²). The dipole is unchecked. Where two metals' barriers were calculated to differ by 0.65 eV or more, the measured difference was typically a third of that, so a ranking of metals is the calculation's, and may not hold in real contacts. The 25 electron barriers that were calculated at 0.6 eV or less, with 1.5 eV or more for holes, were 0.5 eV too low on average. About a fifth of the library was added after this comparison: most of its magnets, ordered alloys and semimetals, every crystal of over 24 atoms, and those with Pr, Nd or a noble gas. Eleven electron barriers with those metals, seven of them Cr's, were then 0.77 eV off, or 0.43 without Cr on BN, which was 2.2 eV too low. Three more were stopped unfinished.", "properties": {"electron barrier": {"bar": "missed, with an error in a change of substrate of 0.63 eV, against a bar of 0.40 and 1.31 for predicting no change", "least_change_taken_as_resolved": "0.65 eV"}, "hole barrier": {"bar": "missed, with an error in a change of substrate of 0.80 eV, against a bar of 0.40 and 1.71 for predicting no change", "least_change_taken_as_resolved": "0.8 eV"}}, "failed": {"a barrier's change between two metals on one substrate": "an error of 0.44 eV, against a bar of 0.40 and 0.38 for predicting no change", "work of separation": "an error in a change of 1.04 J/m², against a bar of 0.45 and 0.54 for predicting no change"}}, "known_limit": "Against measurements of liquid metals on crystals with a gap, this method's works of separation did worse than predicting no change. They are those of ideal, clean faces, and can be many times the measured ones, above all on diamond, SiC and nitrides. Our DFT code often warns that a k-mesh, which is shifted off Γ, lacks the crystal's symmetry. For 107 bulk crystals with that warning, the HSE06 gaps were within 0.1 eV of VASP's. Its effect on the slabs is untested.", "warnings": ["Nothing tests how far the two crystals would react in time, or whether this interface could be grown. Other faces, endings or oxygen contents can give very different values."], "caution": "Some of these results are doubtful; see the notes after them.", "substrate": {"formula": "GeTe", "space_group": "R3m", "lattice_lengths_A": [4.177, 4.177, 10.751], "face": "(11-20)", "cells_in_the_ending": 1, "outer_planes_before_relaxing": "GeTe, GeTe at 2.1 Å", "on_the_relaxed_bare_face": "each element's outermost atom lies at a depth of 0.0 Å for Ge and 0.3 Å for Te", "hse06_gap_eV": 0.6, "r2scan_rvv10_gap_without_spin_orbit_coupling_eV": 0.55, "spin_orbit_coupling_included": true, "bare_ionisation_energy_eV": 4.69, "bare_electron_affinity_eV": 4.09}, "film": {"formula": "ZrC", "space_group": "Fm-3m", "lattice_lengths_A": [4.705, 4.705, 4.705], "face": "(100)", "cells_in_the_ending": 1, "outer_planes_before_relaxing": "ZrC, ZrC at 2.4 Å", "on_the_relaxed_bare_face": "each element's outermost atom lies at a depth of 0.0 Å for C and 0.0 Å for Zr", "note": "The lattice lengths are the unstrained crystal's, and the bare levels the strained film's.", "bare_work_function_eV": 4.14}, "fit": "9 cells of ZrC(100) on 4 of GeTe(11-20), with [013] along [1-102], in 103.7 Å² and 178 atoms; the film is strained by +2.5% and +1.6% in the plane and −0.7% along its normal", "values": {"electron_barrier_eV": 0.76, "hole_barrier_eV": -0.16, "work_of_separation_J_per_m2": 1.23, "shortest_distance_across_A": 1.97, "interface_dipole_eV": -0.71}, "standard_errors": {"electron_barrier_eV": 0.2, "hole_barrier_eV": 0.2, "interface_dipole_eV": 0.2}, "definitions": {"electron_barrier_eV": "The substrate's conduction edge less the Fermi level.", "hole_barrier_eV": "The Fermi level less the substrate's valence edge.", "work_of_separation_J_per_m2": "The energy to part the interface into two relaxed slabs, with the film still strained.", "shortest_distance_across_A": "The shortest distance between an atom of the substrate and one of the film.", "interface_dipole_eV": "How far joining raises the film's levels against the substrate's, from where a common vacuum level puts them.", "standard_errors": "Rough allowances for tied endings, a field in a slab, charge in r²SCAN's bands or a semimetal's gap on the k-mesh. They aren't statistical, and leave out the method's own error."}, "search": ["the learned potential PET-MAD, with D3's dispersion, relaxed 32 placings, and has a work of separation of 1.32 J/m² for this one", "GeTe ends, before relaxing and in one cell of its face, in GeTe, GeTe at 2.1 Å", "ZrC ends, before relaxing and in one cell of its face, in ZrC, ZrC at 2.4 Å"], "other_endings": [], "bonding": "shortest distance across 1.97 Å (C–Ge, the film's atom first); contacts within 1.17 times their covalent radii and 0.7 Å of both atoms' shortest: C–Ge 2.9 per nm² at 1.97–2.01 Å, C–Te 1.9 per nm² at 2.18–2.19 Å, Zr–Te 1.9 per nm² at 3.05–3.15 Å, Zr–Ge 1.0 per nm² at 3.11 Å", "structure": {"cell_A": [[4.6, 6.002, 0.0], [-12.678, 6.002, 0.0], [0.0, 0.0, 48.0]], "symbols": "Ge Te Ge Te Ge Te Ge Te Ge Te Ge Te Ge Te Ge Te Ge Te Ge Te Ge Te Ge Te Ge Te Ge Te Ge Te Ge Te Ge Te Ge Te Ge Te Ge Te Ge Te Ge Te Ge Te Ge Te Ge Te Ge Te Ge Te Ge Te Ge Te Ge Te Ge Te Ge Te Ge Te Ge Te Ge Te Ge Te Ge Te Ge Te Ge Te Ge Te Ge Te Ge Te Ge Te Ge Te Zr C Zr C Zr C Zr C Zr C Zr C Zr C Zr C Zr C Zr C Zr C Zr C Zr C Zr C Zr C Zr C Zr C Zr C Zr C Zr C Zr C Zr C Zr C Zr C Zr C Zr C Zr C Zr C Zr C Zr C Zr C Zr C Zr C Zr C Zr C Zr C Zr C Zr C Zr C Zr C Zr C Zr C Zr C Zr C Zr C", "substrate_atoms": 88, "positions_from_the_learned_potential_A": [[-8.66, 6.07, 7.71], [-4.25, 8.76, 7.44], [-6.28, 8.94, 9.32], [-10.87, 5.78, 9.51], [-8.44, 6.08, 11.78], [-4.22, 8.8, 11.71], [-6.08, 8.99, 13.77], [-10.83, 5.79, 13.77], [-8.38, 5.99, 15.86], [-4.21, 8.8, 15.86], [-6.08, 8.99, 17.95], [-10.83, 5.79, 17.95], [-8.38, 5.99, 20.03], [-4.21, 8.8, 20.03], [-6.08, 8.99, 22.12], [-10.83, 5.79, 22.12], [-8.54, 5.95, 24.36], [-4.29, 8.79, 24.24], [-6.31, 9.05, 26.14], [-10.77, 5.77, 26.2], [-8.89, 6.03, 29.27], [-4.55, 8.66, 29.21], [-4.34, 6.07, 7.71], [-4.53, 2.76, 7.44], [-1.96, 8.94, 9.32], [-6.56, 5.78, 9.51], [-4.13, 6.08, 11.78], [-4.5, 2.79, 11.71], [-1.76, 8.99, 13.77], [-6.51, 5.79, 13.77], [-4.06, 5.99, 15.86], [-4.49, 2.79, 15.86], [-1.76, 8.99, 17.95], [-6.51, 5.79, 17.95], [-4.06, 5.99, 20.03], [-4.49, 2.79, 20.03], [-1.76, 8.99, 22.12], [-6.51, 5.79, 22.12], [-4.43, 5.99, 24.33], [-4.55, 2.77, 24.28], [-6.44, 3.06, 26.31], [-6.59, 5.81, 26.26], [-5.28, 5.42, 29.27], [-4.42, 2.83, 28.28], [4.3, 6.07, 7.71], [-8.57, 8.76, 7.44], [2.08, 2.94, 9.32], [2.08, 5.78, 9.51], [-0.09, 0.08, 11.78], [-8.54, 8.8, 11.71], [2.28, 2.99, 13.77], [2.13, 5.79, 13.77], [4.58, 5.99, 15.86], [-8.53, 8.8, 15.86], [2.28, 2.99, 17.95], [2.13, 5.79, 17.95], [4.58, 5.99, 20.03], [-8.53, 8.8, 20.03], [2.28, 2.99, 22.12], [2.13, 5.79, 22.12], [-8.05, 11.98, 24.25], [-8.5, 8.77, 24.29], [1.99, 3.03, 26.33], [2.03, 5.8, 26.48], [-12.08, 6.42, 29.29], [-8.51, 9.05, 29.18], [-0.02, 6.07, 7.71], [-0.21, 2.76, 7.44], [-2.24, 2.94, 9.32], [-2.24, 5.78, 9.51], [0.19, 6.08, 11.78], [-0.18, 2.79, 11.71], [-2.04, 2.99, 13.77], [-2.19, 5.79, 13.77], [0.26, 5.99, 15.86], [-0.17, 2.79, 15.86], [-2.04, 2.99, 17.95], [-2.19, 5.79, 17.95], [0.26, 5.99, 20.03], [-0.17, 2.79, 20.03], [-2.04, 2.99, 22.12], [-2.19, 5.79, 22.12], [0.05, 5.94, 24.38], [-0.04, 2.79, 24.31], [-2.19, 2.99, 26.45], [-2.13, 5.77, 26.52], [-0.01, 6.02, 28.31], [-0.2, 2.9, 28.38], [-0.15, 5.95, 40.49], [-2.13, 4.62, 40.56], [-2.13, 4.62, 38.22], [-0.15, 5.95, 38.26], [-0.15, 5.96, 35.92], [-2.13, 4.62, 35.92], [-2.13, 4.62, 33.62], [-0.15, 5.96, 33.59], [-0.15, 5.95, 31.34], [-2.13, 4.63, 31.3], [-3.48, 6.62, 40.49], [-5.46, 5.29, 40.56], [-5.46, 5.29, 38.22], [-3.48, 6.62, 38.26], [-3.48, 6.62, 35.92], [-5.46, 5.29, 35.92], [-5.44, 5.28, 33.6], [-3.48, 6.61, 33.56], [-3.36, 6.6, 31.33], [-5.46, 5.28, 31.22], [-6.81, 7.29, 40.49], [-8.79, 5.95, 40.56], [-8.79, 5.96, 38.22], [-6.81, 7.29, 38.26], [-6.81, 7.29, 35.92], [-8.79, 5.96, 35.92], [-8.79, 5.96, 33.6], [-6.81, 7.28, 33.52], [-6.84, 7.29, 31.33], [-8.79, 5.96, 31.26], [-10.14, 7.96, 40.49], [-12.12, 6.62, 40.56], [-12.12, 6.62, 38.22], [-10.14, 7.95, 38.26], [-10.13, 7.96, 35.92], [-12.12, 6.62, 35.92], [-12.14, 6.64, 33.61], [-10.14, 7.96, 33.57], [-10.24, 8.03, 31.35], [-12.14, 6.66, 31.27], [-0.79, 2.62, 40.49], [1.83, 7.29, 40.56], [1.83, 7.29, 38.22], [-0.79, 2.62, 38.26], [-0.78, 2.62, 35.92], [1.83, 7.29, 35.92], [1.83, 7.3, 33.62], [-0.79, 2.62, 33.58], [-0.84, 2.67, 31.31], [1.83, 7.29, 31.3], [-4.12, 3.29, 40.49], [-1.5, 7.95, 40.56], [-1.5, 7.96, 38.22], [-4.12, 3.29, 38.26], [-4.11, 3.29, 35.92], [-1.49, 7.96, 35.92], [-1.48, 7.95, 33.62], [-4.12, 3.29, 33.58], [-4.07, 3.23, 31.31], [-1.49, 7.94, 31.32], [-7.45, 3.95, 40.49], [-4.82, 8.62, 40.56], [-4.82, 8.62, 38.22], [-7.45, 3.95, 38.26], [-7.44, 3.95, 35.92], [-4.82, 8.62, 35.92], [-4.8, 8.61, 33.6], [-7.43, 3.96, 33.55], [-7.36, 3.88, 31.33], [-4.84, 8.64, 31.35], [-6.17, 10.62, 40.49], [-8.15, 9.29, 40.56], [-8.15, 9.29, 38.22], [-6.17, 10.62, 38.26], [-6.17, 10.62, 35.92], [-8.15, 9.29, 35.92], [-8.18, 9.3, 33.6], [-6.17, 10.63, 33.53], [-6.15, 10.64, 31.36], [-8.12, 9.3, 31.3], [3.18, 5.29, 40.49], [1.2, 3.95, 40.56], [1.2, 3.96, 38.22], [3.18, 5.29, 38.26], [3.18, 5.29, 35.92], [1.2, 3.95, 35.92], [1.17, 3.97, 33.63], [3.18, 5.29, 33.56], [3.07, 5.32, 31.33], [1.2, 3.98, 31.33]], "relaxed_positions_A": [[-8.66, 6.07, 7.71], [-4.25, 8.76, 7.44], [-6.28, 8.94, 9.32], [-10.87, 5.78, 9.51], [-8.44, 6.08, 11.78], [-4.22, 8.8, 11.71], [-6.08, 8.99, 13.77], [-10.83, 5.79, 13.77], [-8.38, 5.99, 15.86], [-4.21, 8.8, 15.86], [-6.08, 8.99, 17.95], [-10.83, 5.79, 17.95], [-8.38, 5.99, 20.03], [-4.21, 8.8, 20.03], [-6.08, 8.99, 22.12], [-10.83, 5.79, 22.12], [-8.52, 5.97, 24.34], [-4.28, 8.77, 24.23], [-6.3, 9.07, 26.07], [-10.79, 5.77, 26.2], [-8.83, 6.0, 29.28], [-4.52, 8.56, 29.19], [-4.34, 6.07, 7.71], [-4.53, 2.76, 7.44], [-1.96, 8.94, 9.32], [-6.56, 5.78, 9.51], [-4.13, 6.08, 11.78], [-4.5, 2.79, 11.71], [-1.76, 8.99, 13.77], [-6.51, 5.79, 13.77], [-4.06, 5.99, 15.86], [-4.49, 2.79, 15.86], [-1.76, 8.99, 17.95], [-6.51, 5.79, 17.95], [-4.06, 5.99, 20.03], [-4.49, 2.79, 20.03], [-1.76, 8.99, 22.12], [-6.51, 5.79, 22.12], [-4.37, 5.97, 24.26], [-4.52, 2.77, 24.22], [-6.4, 3.08, 26.24], [-6.56, 5.82, 26.23], [-5.4, 5.39, 29.3], [-4.41, 2.85, 28.2], [4.3, 6.07, 7.71], [-8.57, 8.76, 7.44], [2.08, 2.94, 9.32], [2.08, 5.78, 9.51], [-0.09, 0.08, 11.78], [-8.54, 8.8, 11.71], [2.28, 2.99, 13.77], [2.13, 5.79, 13.77], [4.58, 5.99, 15.86], [-8.53, 8.8, 15.86], [2.28, 2.99, 17.95], [2.13, 5.79, 17.95], [4.58, 5.99, 20.03], [-8.53, 8.8, 20.03], [2.28, 2.99, 22.12], [2.13, 5.79, 22.12], [-8.05, 11.96, 24.21], [-8.53, 8.81, 24.3], [1.92, 3.01, 26.26], [2.0, 5.77, 26.41], [-12.15, 6.42, 29.29], [-8.45, 9.09, 29.17], [-0.02, 6.07, 7.71], [-0.21, 2.76, 7.44], [-2.24, 2.94, 9.32], [-2.24, 5.78, 9.51], [0.19, 6.08, 11.78], [-0.18, 2.79, 11.71], [-2.04, 2.99, 13.77], [-2.19, 5.79, 13.77], [0.26, 5.99, 15.86], [-0.17, 2.79, 15.86], [-2.04, 2.99, 17.95], [-2.19, 5.79, 17.95], [0.26, 5.99, 20.03], [-0.17, 2.79, 20.03], [-2.04, 2.99, 22.12], [-2.19, 5.79, 22.12], [0.07, 5.94, 24.3], [-0.07, 2.78, 24.26], [-2.16, 3.02, 26.39], [-2.17, 5.81, 26.48], [-0.03, 6.08, 28.23], [-0.21, 2.89, 28.34], [-0.17, 5.95, 40.5], [-2.15, 4.61, 40.57], [-2.15, 4.62, 38.24], [-0.17, 5.95, 38.27], [-0.16, 5.95, 35.93], [-2.14, 4.61, 35.93], [-2.14, 4.6, 33.62], [-0.16, 5.95, 33.59], [-0.16, 5.94, 31.34], [-2.13, 4.63, 31.31], [-3.49, 6.61, 40.5], [-5.47, 5.28, 40.57], [-5.47, 5.28, 38.24], [-3.49, 6.61, 38.27], [-3.49, 6.62, 35.93], [-5.47, 5.28, 35.93], [-5.45, 5.27, 33.61], [-3.49, 6.61, 33.57], [-3.38, 6.58, 31.33], [-5.45, 5.25, 31.27], [-6.82, 7.28, 40.5], [-8.8, 5.95, 40.57], [-8.8, 5.95, 38.24], [-6.82, 7.28, 38.27], [-6.82, 7.28, 35.93], [-8.8, 5.95, 35.93], [-8.8, 5.95, 33.6], [-6.82, 7.28, 33.54], [-6.82, 7.29, 31.33], [-8.8, 5.95, 31.27], [-10.15, 7.95, 40.5], [-12.13, 6.61, 40.57], [-12.13, 6.62, 38.24], [-10.15, 7.95, 38.27], [-10.15, 7.95, 35.93], [-12.13, 6.62, 35.93], [-12.15, 6.63, 33.6], [-10.15, 7.96, 33.57], [-10.23, 8.02, 31.34], [-12.16, 6.66, 31.28], [-0.8, 2.61, 40.5], [1.82, 7.28, 40.57], [1.82, 7.28, 38.24], [-0.8, 2.61, 38.27], [-0.8, 2.61, 35.93], [1.82, 7.28, 35.93], [1.82, 7.29, 33.63], [-0.8, 2.62, 33.59], [-0.84, 2.65, 31.31], [1.81, 7.28, 31.3], [-4.13, 3.28, 40.5], [-1.51, 7.95, 40.57], [-1.51, 7.95, 38.24], [-4.13, 3.28, 38.27], [-4.13, 3.28, 35.93], [-1.51, 7.95, 35.93], [-1.49, 7.94, 33.63], [-4.13, 3.28, 33.58], [-4.09, 3.22, 31.31], [-1.49, 7.92, 31.33], [-7.46, 3.95, 40.5], [-4.84, 8.61, 40.57], [-4.84, 8.62, 38.24], [-7.46, 3.95, 38.27], [-7.46, 3.95, 35.93], [-4.84, 8.62, 35.93], [-4.81, 8.6, 33.6], [-7.45, 3.94, 33.56], [-7.38, 3.88, 31.34], [-4.84, 8.63, 31.34], [-6.19, 10.62, 40.5], [-8.17, 9.28, 40.57], [-8.17, 9.28, 38.24], [-6.19, 10.62, 38.27], [-6.18, 10.62, 35.93], [-8.17, 9.28, 35.93], [-8.19, 9.29, 33.6], [-6.18, 10.62, 33.53], [-6.17, 10.63, 31.34], [-8.16, 9.29, 31.33], [3.16, 5.28, 40.5], [1.18, 3.94, 40.57], [1.18, 3.95, 38.24], [3.16, 5.28, 38.27], [3.17, 5.28, 35.93], [1.18, 3.95, 35.93], [1.16, 3.96, 33.63], [3.17, 5.29, 33.56], [3.07, 5.31, 31.33], [1.18, 3.98, 31.34]], "largest_force_eV_per_A": 0.025}, "notes_on_the_results": {"warnings": ["Alone, the slab of GeTe has states deep in its gap, as a face that isn't fully reconstructed does. Its bare levels, the dipole and the work may therefore be far from a real surface's, and so may the line-up where the crystals hardly bond.", "The Fermi level has reached r²SCAN's own valence band, whose carriers hold it back, so the barriers are less sure. The edges are read just behind the relaxed atoms.", "A negative barrier's size isn't reliable, since the edges were corrected after the charge had settled, and the k-mesh misses the band's extremum. It means that there is little or no barrier, and that the other is about the gap.", "The joined cell has rearranged, moving an atom of Ge in GeTe by 1.7 Å, and another search could end elsewhere.", "The crystals have begun to react or mix, and the values include that. These atoms have lost at least half of their shortest bonds to their own crystal, and are bonded to the other: 1 Te of GeTe (from Ge to C).", "Alone, the slab of GeTe has rearranged, moving an atom of Ge by 3.5 Å. Its bare levels are that slab's, and the work is measured against it.", "The comparison with measurements had no search of the whole zone, and took every spin–orbit shift from r²SCAN, so it doesn't test how the edges of GeTe are found here."]}, "run_times": ["structure search with the learned potential PET-MAD and D3 (178 atoms): 212 s on 16 vCPUs (Intel Xeon).", "r²SCAN+rVV10 potentials and edges of a bulk crystal in our DFT code (2 atoms): 11 s on 16 vCPUs (AMD EPYC).", "HSE06 band edges of a bulk crystal in our DFT code (2 atoms): 11 s on 16 vCPUs (AMD EPYC).", "r²SCAN+rVV10 relaxation of a slab in our DFT code, 3 runs (88 to 178 atoms): 130 to 593 s each on 16 vCPUs (Intel Xeon).", "r²SCAN+rVV10 single point of a slab in our DFT code, 3 runs (88 to 178 atoms): 28 to 347 s each on 16 vCPUs (AMD EPYC, Intel Xeon).", "HSE06 band edges of GeTe, at listed points and over the zone, in our DFT code (2 atoms): 11 s on 16 vCPUs (AMD EPYC).", "HSE06 band edges of GeTe over the zone, without and with spin–orbit coupling, each started from r²SCAN, in our DFT code (2 atoms): 110 s on 16 vCPUs (Intel Xeon)."]}